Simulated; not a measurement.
{"formula": "Ra2CaReO6", "space_group": "Fm-3m", "property": "a calculation that gave no result", "of": {"calculation": "magnetocrystalline anisotropy", "settings": {"functional": "r2SCAN", "self-consistent": false}}, "method": {"name": "magnetocrystalline anisotropy, for the crystal as relaxed in r²SCAN", "program": "dft"}, "notes": ["The remaining notes are on the crystal's structure and ground state.", "Nearly all the compounds of Ra from which the hull is built are copies of like elements' compounds, so a missing competing phase is likelier than usual.", "Without a U, r²SCAN can turn an insulating oxide or halide with moments into a metal.", "The magnetic orders were compared without spin–orbit coupling, which is strong on Re, and can change which is lowest.", "r²SCAN can give a metal moments that are too large, or that the real one lacks, and can choose the wrong order."], "caution": "The crystal's structure or ground state is in some doubt; see the notes after the results.", "structure": {"cell": {"a": 8.472}, "sites": [["Ra", "8c", 0.25, 0.25, 0.25], ["Ca", "4a", 0, 0, 0], ["Re", "4b", 0.5, 0.5, 0.5], ["O", "24e", 0.2728, 0, 0]], "relaxed_in": "r²SCAN", "starting_structure": "a guess, made by putting other elements into another crystal's structure, with its cell estimated from like compounds, by learned potentials and a fit to DFT's volumes"}, "ground_state": {"method": "r²SCAN", "program": "dft", "energy_above_hull_meV_per_atom": 0, "magnetic_order": "ferromagnetic"}, "notes_on_the_results": {"notes": ["No orbital moments are given, since the spins' response to spin–orbit coupling could not be solved. By its cubic symmetry the crystal has no anisotropy of second order.", "The remaining notes are on the crystal's structure and ground state.", "The Re ions lie on a symmetry axis and, by a rough count from the net moment, may have their d level partly filled. Uniform strains that split it led to no clearly lower state, but no run started from a Jahn–Teller distortion that alternates from ion to ion. So r²SCAN could have missed a gap that needs such a distortion, or an order of the orbitals or charges."]}, "run_times": {"this_calculation": ["r²SCAN single point with force-theorem magnetic anisotropy, stopped by an error (10 atoms, 7×7×7 k-mesh, spin-polarised): 20 s on 16 vCPUs (Intel Xeon)."]}}